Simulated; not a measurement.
{"film": "amorphous In–Ga–Zn oxide (In:Ga:Zn = 5:1:6)", "defect": "an added N₂ molecule", "series": "N₂ molecules in amorphous In–Ga–Zn oxide (In:Ga:Zn = 5:1:6), from site to site", "method": "Plane-wave PAW DFT in our DFT code, at the one k-point (¼, ¼, ¼) and at the film's own fixed lattice. r²SCAN found the structures, with the middle of a smooth cutoff at 330 eV in the searches and then at 540 eV. HSE06, DD-PBE0 and HISS are single points at those structures, at 510 eV. DD-PBE0 has 1/ε∞ = 0.256 of exact exchange, by the film's calculated ε∞, and HISS is a double range-separated hybrid. An even number of electrons was relaxed without spin, and then tested for a lower magnetic state in r²SCAN, but not in the hybrids. \"HSE06, relaxed\" is no single point, but has each structure converged again in HSE06. At each charge DFT relaxed starting structures about the site. Where a first round of those gave a form of the wanted sort, with an even number of electrons, a learned potential proposed more. The lowest form of that sort was taken, which needn't be the lowest in the cell. Where hops were searched, it then settled, step by step, into any lower minimum that it reaches with its charge kept, either over less than 0.2 eV or, if that minimum is no hop away, by a way no higher than its lowest hop. The film wasn't annealed about it. Only whole, neutral N₂ was searched. The first starts lay within about 3.5 Å of the chosen O, and were followed wherever they relaxed to. No dispersion correction was added, which would lower a molecule's energy in the film. Its turning and rattling are treated as harmonic vibrations, which is crude in a wide void. A hop moves the defect by over 1.5 Å, or changes which anions are bonded to each other. It keeps its charge all the way, and in r²SCAN has a barrier back of at least 0.15 eV. Ways on which the charge leaves for a band weren't aimed at, and don't count. A hop may only cross the void that it's in, and leaving that can take several times as much, so the lowest doesn't show how mobile it is. It starts beside its cell's widest void, so the barriers to leaving that are probably higher than those between narrower places. A hop's barrier is r²SCAN's highest saddle over the start, with no zero-point energy or correction for images. Where it has several, those within 0.1 eV of that one were tested too, and some lower ones, as where its prefactor is large. Its rate adds the waiting time over any of them that lengthens the wait by a quarter or more in some method. An untested one may still be the slowest. A rate is along that one way, and counts no time in any minimum but the start. A hop's end may fall further. A single hop may be undone, so these aren't the activation energies of diffusion. Climbing-image nudged elastic bands (NEBs) ran towards the likeliest neighbouring minima. A saddle was sought at each hump, and any that converged was relaxed down both sides, until saddles, or NEBs with no hump, joined the two ends, or a few rounds had run. The lowest hops found are given, with each sort of end in turn. Rates are from harmonic transition-state theory with quantum modes and no thermal expansion, times Skodje and Truhlar's tunnelling factor for a parabolic barrier. A prefactor is one saddle's rate divided by exp(−barrier/kT), so it includes the zero-point energy, which the barrier leaves out. Every method's rate has r²SCAN's prefactor, in which any other mode within 15 cm⁻¹ of zero counts as 15. The modes are the whole cell's, at the lower cutoff. Structures and charges are r²SCAN's. A way that was still unjoined after a few rounds of NEBs was dropped, unless those put it under every joined hop, in which case more were run. In, Ga and Zn count as bonded to O, F or N within 2.65, 2.35 and 2.5 Å, and to Cl within 0.35 more. Two anions are bonded within 2.1 Å, or 2.3 with Cl. A metal's count of O leaves out an added O₂. Its bond to O is broken or made if it passes that length by 0.15 Å on both sides.", "film's_making": "The film is modelled by 7 cubic, periodic and stoichiometric cells of 162 atoms, with no surface and no hydrogen of their own. A learned potential cooled each from a melt, at 10 K/ps from 1,900 to 700 K, at no pressure. 1 more of this film's cells was dropped for beginning to crystallise. r²SCAN relaxed the cells to zero pressure, though a cube keeps a shear stress of about 1 GPa, and aged them: it put a vacancy (neutral, and +2) or a proton at each O, or a hydride beside each metal atom, relaxed, undid that and relaxed again, and kept any form that was over 0.04 eV lower with no O–O or metal–metal bond. A wider search can still find lower ones. A sputtered or ALD film isn't made so, and its structure may differ.", "known_errors": "At 14 sites of seven such defects in two compositions, r²SCAN's search was repeated with about twice the starts and paths. Two, of F and Cl in an O's place, found lower starts and hadn't ended. Of the others' 14 lowest barriers, eight stayed within 0.05 eV, and six fell, by 3 to 23%, so a lower hop is often missed. Converged again in cells four times as large, in r²SCAN at the lower cutoff, 13 barriers moved by 0.06 eV (root mean square; 4% of their mean), and one of them by about 20%. Another, which moves 26 atoms, didn't converge there. At the same structures, 94 r²SCAN barriers, none of them O₂'s, differed in VASP by 0.05 eV (root mean square; 4% of their mean), and the oxide ion's by 9%. Against the RPA at the same structures, 131 barriers of F, Cl, N₂ and the oxide ion differed by 8% in r²SCAN, 4% in HSE06, 5% in DD-PBE0 and 14% in HISS (root mean squares, over their mean of 1.3 eV). These defects' prefactors weren't tested, and nor was the harmonic approximation.", "lab_check": "We know of no measured barrier or rate that is surely this defect's, so these values are unchecked.", "cell": {"atoms": "In30 Ga6 Zn36 O90", "side_Å": 12.73, "film's_density_g/cm³": 6.14}, "site": "cell 7, site 109, an O that was chosen beside its cell's widest void", "charges": [{"charge": "0", "start": {"it_is": "an N₂ molecule", "bonds": ["N–N at 1.097 Å"], "its_anions": [{"atom": "N", "its_metals_(and_how_many_O_each_has)": "none", "Bader_charge_e": 0.0}, {"atom": "N", "its_metals_(and_how_many_O_each_has)": "Zn at 2.44 Å (4 O)", "Bader_charge_e": -0.12}]}, "search": "12 relaxations at neighbouring places, 19 NEBs and 13 saddles, some of which may be the same", "hops": [{"hop": "N₂ moves to another place", "its_move_Å": 4.03, "saddles_on_the_way": 3, "film's_change": {"furthest_move": "N by 4.83 Å", "move_over_0.5_Å": "2 N, 5 O, 2 Zn and 1 In", "bonds_broken": "2 In–O and 4 Zn–O", "bonds_made": "3 In–O and 3 Zn–O"}, "saddle": {"its_unstable_mode_moves_most": "N", "bonds": ["N–N at 1.098 Å"], "its_anions": [{"atom": "N", "its_metals_(and_how_many_O_each_has)": "none", "Bader_charge_e": -0.05}, {"atom": "N", "its_metals_(and_how_many_O_each_has)": "none", "Bader_charge_e": -0.05}], "atoms_within_3.5_Å_of_the_moving_N_xyz": "N 0.00 0.00 0.00; N -0.83 0.70 0.14; O -1.05 -1.83 1.29; O 1.13 2.37 0.30; In 1.17 1.71 -1.67; Zn -2.12 -1.77 -0.25; O -0.94 -1.84 -1.95; O 1.97 -0.17 -2.31; O -2.93 -0.12 -1.05; Zn 2.90 0.95 0.91; O -1.06 0.69 2.96; In 0.49 2.24 2.35; O -0.60 1.69 -2.86; Ga -1.86 -0.94 2.68; Ga 0.26 -3.09 1.39; O 2.11 0.79 2.67", "imaginary_wavenumber_cm⁻¹": 56}, "end": {"it_is": "an N₂ molecule", "bonds": ["N–N at 1.099 Å"], "its_anions": [{"atom": "N", "its_metals_(and_how_many_O_each_has)": "Zn at 2.42 Å (4 O)", "Bader_charge_e": -0.06}, {"atom": "N", "its_metals_(and_how_many_O_each_has)": "Zn at 2.41 Å (4 O)", "Bader_charge_e": -0.08}]}, "end_over_the_start_eV": {"r²SCAN": 2.06, "HSE06": 2.21, "DD-PBE0": 2.21, "HISS": 2.33, "HSE06, relaxed": 2.18}, "barrier_eV": {"r²SCAN": 2.36, "HSE06": 2.42, "DD-PBE0": 2.42, "HISS": 2.53, "HSE06, relaxed": 2.43}, "barrier's_range_across_methods": {"eV": 0.17, "percent_of_their_mean": 7}, "zero-point_change_eV": -0.02, "rates": {"100 °C": {"prefactor_THz": 83.0, "log10_of_the_rate_per_second": {"r²SCAN": -18.0, "HSE06": -18.7, "DD-PBE0": -18.8, "HISS": -20.3, "HSE06, relaxed": -18.9}, "range_in_decades": 2.3}, "250 °C": {"prefactor_THz": 83.0, "log10_of_the_rate_per_second": {"r²SCAN": -8.8, "HSE06": -9.4, "DD-PBE0": -9.4, "HISS": -10.5, "HSE06, relaxed": -9.5}, "range_in_decades": 1.7}, "400 °C": {"prefactor_THz": 83.0, "log10_of_the_rate_per_second": {"r²SCAN": -3.8, "HSE06": -4.2, "DD-PBE0": -4.2, "HISS": -5.1, "HSE06, relaxed": -4.3}, "range_in_decades": 1.3}}}], "barriers_of_the_other_hops_that_were_found,_in_r²SCAN_at_the_lower_cutoff_eV": [2.38, 2.5, 3.2]}], "note_on_the_runs": "A run of rough relaxations has up to four, with the time of all and the steps of the longest.", "run_times": ["rough r²SCAN relaxations of a search, in our DFT code, 3 runs (164 atoms): 448 to 1,420 s each on 4 vCPUs (AMD EPYC, Intel Xeon).", "rough r²SCAN bands, with their saddles and descents, in our DFT code, 19 runs (164 atoms): 187 to 8,588 s each on 4 vCPUs (AMD EPYC, Intel Xeon).", "r²SCAN saddle search and single point, in our DFT code (164 atoms): 265 s on 8 vCPUs (AMD EPYC).", "single points in HSE06, DD-PBE0, HISS, with the search for lower states, in our DFT code, 2 runs (164 atoms): 38 to 45 s each on one H100.", "HSE06 saddle search and single point, in our DFT code (164 atoms): 32 s on one H100.", "r²SCAN relaxation and single point, in our DFT code (164 atoms): 585 s on 8 vCPUs (Intel Xeon).", "HSE06 relaxation and single point, in our DFT code (164 atoms): 37 s on one H100.", "the whole cell's rough r²SCAN force constants, by finite differences, in our DFT code, 2 runs (164 atoms): 206 to 210 s each on one H100."]}